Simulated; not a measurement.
{"subject": "a clean grain boundary", "material": "RuAl (CsCl type)", "boundary": "Σ37 (743)[-111] symmetric tilt boundary", "method": "Plane-wave PAW DFT in our DFT code, at 0 K, without vibrations or spin–orbit coupling. The cell is a periodic bicrystal of 140 atoms, with two equivalent boundaries about 12 Å apart. r²SCAN relaxed its atoms (to 0.01 eV/Å, from a shaken start in place of the program's test for saddles) and its third vector, with the other two held at r²SCAN's bulk lattice. The boundary's energy is the bicrystal's excess over the perfect crystal, on the same k-points in the plane. The work of separation is the energy to part one boundary into two faces in the same repeat, so it has no plastic work and no larger reconstruction. The faces are as the cut leaves them, and may keep part of the boundary. r²SCAN relaxed the faces on a coarser mesh, and their energy is on the bicrystal's. The values in PBEsol and RPBE are single points on r²SCAN's structures, scaled evenly to each method's own bulk volume. The bicrystal's mesh has 44 k-points, a Gaussian smearing of 0.15 eV is extrapolated to none, and the smooth cutoff's middle is 450 eV in r²SCAN, 450 eV in PBEsol and 450 eV in RPBE. The search for lower electronic states was on for these energies.", "search": "Potentials only proposed the structures. 478 trials, many with annealing, varied the grains' slide and the boundary's number of atoms, in one coincidence cell alone, at the crystal's own composition. Most ran on the learned potential NEP89, and the learned potential PET-MAD ranked the best. The first two searches, which were independent, ended on the same energy. r²SCAN relaxed 4 candidates, and this is the lowest that ended soundly, or the simplest within 0.003 J/m² plus 0.7% of it. The cut is the weakest that the potential found among 117 flat and wavy ones, with the two weakest compared in r²SCAN.", "lab_check": "Our energies of conducting compounds' boundaries have no lab check, as we found no usable measurement.", "our_tests": "These are of samples from all our crystals. Of 62 boundaries searched again, about three times as long and from other seeds, 4 fell by 3 to 5% in energy and no other by over 1%. In 30, grains 1.7 times as thick changed the energy by 1.3% on average (at most 6.5%), and the excess volume by 0.03 Å (10% of its mean). Relaxing 13 again, with no symmetry and the program's own tolerances and test for saddles, left 12 within 0.5%, while one grain of the other transformed. On six, VASP's r²SCAN was within 3% of our DFT code's in the work of separation, and in the energy within 4%, or 0.003 J/m² for a twin of 0.02.", "doubts": ["Its work of separation is an upper bound, as a larger repeat or a further search may find a weaker cut.", "Some of these results are doubtful; see the notes after them."], "geometry": {"relation": "The upper grain is the lower one turned by 180° about the boundary's normal.", "disorientation_deg": 50.6, "lower_grain's_directions": {"x": "[-111]", "y": "[1 -10 11]"}, "r²SCAN_lattice_constants_A": [2.983, 2.983, 2.983], "in_series": ["symmetric tilt about [-111], at 50.6° (the tilt angle, which is 0° on (110))"]}, "boundary_energy_J_m2": {"r²SCAN": 1.372, "PBEsol": 1.335, "RPBE": 1.202}, "work_of_separation_J_m2": {"r²SCAN": 4.13, "PBEsol": 4.4, "RPBE": 3.5}, "agreement": "The methods agree on the sign of the boundary's energy, and span 12% of r²SCAN's value. The methods agree on the sign of the work of separation, and span 22% of r²SCAN's value.", "r²SCAN_form": {"about": "A bond joins unlike atoms within 3.23 Å, so any between like atoms go uncounted. An atom is disturbed if its nearest shells, of twelve or more atoms, lie, as a root mean square, over a tenth of the shortest bond from their places in either grain. A hole's radius is the distance from its middle to the nearest nucleus. Counts are for one boundary.", "excess_volume_A3_per_A2": 0.19, "repeat_in_coincidence_cells": 1, "repeat's_area_A2": 76.5, "the_boundary's_plane_is": "a mirror", "disturbed_atoms_per_nm2": 36.6, "net_bonds_missing_per_nm2": 13.1, "bonds_cut_in_separation_per_nm2": 26.1, "shortest_distances_A": {"bicrystal": {"Al–Al": 2.62, "Al–Ru": 2.42, "Ru–Ru": 2.5}, "bulk": {"Al–Al": 2.98, "Al–Ru": 2.58, "Ru–Ru": 2.98}}, "roomiest_hole's_radius_A": {"bicrystal": 1.92, "bulk": 1.67}}, "r²SCAN_sites": {"about": "The 12 most disturbed of the boundary's unlike sites, and then the bulk's.", "columns": ["element", "height_over_the_boundary_A", "in_each_repeat", "bonds", "shortest_bond_A", "mean_bond_A", "voronoi_volume_A3", "bader_charge_e"], "rows": [["Al", 0.0, 1, 7, 2.42, 2.51, 13.0, 2.07], ["Ru", 0.0, 1, 7, 2.49, 2.56, 13.4, -2.11], ["Ru", 0.0, 1, 8, 2.57, 2.67, 14.3, -1.88], ["Al", 0.0, 1, 8, 2.57, 2.63, 14.2, 2.02], ["Ru", 0.0, 1, 8, 2.57, 2.62, 13.6, -2.22], ["Al", 0.0, 1, 8, 2.55, 2.6, 13.5, 2.1], ["Al", 0.0, 1, 7, 2.54, 2.66, 15.4, 1.87], ["Ru", 0.0, 1, 7, 2.51, 2.7, 15.7, -1.6], ["Al", 1.45, 2, 7, 2.56, 2.62, 14.2, 1.92], ["Al", 1.37, 2, 7, 2.51, 2.59, 13.7, 1.98], ["Al", 1.31, 2, 7, 2.46, 2.55, 13.1, 2.05], ["Ru", 1.35, 2, 7, 2.56, 2.61, 14.0, -1.86], ["Ru", "bulk", null, 8, 2.58, 2.58, 13.3, -2.12], ["Al", "bulk", null, 8, 2.58, 2.58, 13.3, 2.12]]}, "r²SCAN_other_forms": [{"repeat_in_coincidence_cells": 1, "boundary_energy_J_m2": 1.441, "excess_volume_A3_per_A2": 0.24}], "r²SCAN_structure": {"about": "The relaxed bicrystal, in Cartesian Å. One boundary lies at z = 12.33, and the other at about 0.", "cell": [[5.167, 0.0, 0.0], [1.722, 14.815, 0.0], [0.0, 0.0, 24.657]], "atoms": ["Al 3.41 8.28 0.00", "Al 3.53 12.30 0.00", "Al 1.82 1.69 0.00", "Al 1.68 5.80 0.00", "Ru 6.01 8.17 0.00", "Ru 6.10 12.35 0.00", "Ru 4.39 1.74 0.00", "Ru 4.30 5.90 0.00", "Ru 0.83 3.80 1.25", "Ru 2.54 14.46 1.26", "Al 3.44 3.80 1.31", "Ru 2.52 10.27 1.35", "Al 5.15 14.49 1.37", "Al 5.14 10.26 1.45", "Ru 2.67 6.03 2.20", "Al 5.29 6.00 2.28", "Ru 2.53 1.81 2.45", "Al 5.12 1.79 2.50", "Ru 4.25 12.44 2.50", "Al 1.67 12.42 2.57", "Ru 4.25 8.23 2.77", "Al 1.65 8.30 2.81", "Ru 4.33 4.02 3.61", "Al 1.76 4.03 3.62", "Ru 6.02 14.61 3.75", "Al 3.44 14.61 3.76", "Al 3.40 10.41 3.88", "Ru 5.99 10.42 3.90", "Ru 0.93 6.25 4.58", "Al 3.53 6.22 4.59", "Al 3.45 2.00 4.89", "Ru 0.87 2.01 4.88", "Al 5.13 12.60 5.00", "Ru 2.56 12.60 5.01", "Al 5.09 8.44 5.30", "Ru 2.53 8.41 5.33", "Ru 2.63 4.21 5.99", "Al 5.22 4.22 5.99", "Al 0.00 0.00 6.16", "Ru 2.58 0.00 6.16", "Al 1.66 10.59 6.33", "Ru 4.26 10.60 6.34", "Ru 4.36 6.41 7.00", "Al 1.80 6.37 7.03", "Ru 4.33 2.22 7.32", "Al 1.76 2.22 7.33", "Al 3.43 12.82 7.44", "Ru 6.02 12.80 7.44", "Al 3.36 8.60 7.74", "Ru 5.96 8.56 7.75", "Ru 0.90 4.40 8.43", "Al 3.49 4.41 8.44", "Al 3.45 0.21 8.57", "Ru 0.87 0.21 8.58", "Al 5.12 10.79 8.70", "Ru 2.56 10.80 8.72", "Al 5.24 6.52 9.52", "Ru 2.64 6.59 9.56", "Al 5.22 2.39 9.76", "Al 1.77 13.03 9.82", "Ru 2.64 2.38 9.82", "Ru 4.36 13.00 9.88", "Al 1.60 8.81 10.04", "Ru 4.22 8.79 10.13", "Al 1.75 4.56 10.88", "Al 1.74 0.33 10.96", "Ru 4.37 4.54 10.98", "Al 3.45 11.01 11.02", "Ru 4.34 0.36 11.07", "Ru 6.06 11.02 11.08", "Al 3.48 6.54 12.33", "Al 3.36 2.51 12.33", "Al 5.07 13.12 12.33", "Al 5.21 9.01 12.33", "Ru 0.88 6.64 12.33", "Ru 0.78 2.47 12.33", "Ru 2.50 13.07 12.33", "Ru 2.59 8.92 12.33", "Ru 6.06 11.02 13.58", "Ru 4.34 0.36 13.59", "Al 3.45 11.01 13.64", "Ru 4.37 4.54 13.67", "Al 1.74 0.33 13.69", "Al 1.75 4.56 13.78", "Ru 4.22 8.79 14.53", "Al 1.60 8.81 14.61", "Ru 4.36 13.00 14.78", "Al 1.77 13.03 14.83", "Ru 2.64 2.38 14.83", "Al 5.22 2.39 14.90", "Ru 2.64 6.59 15.10", "Al 5.24 6.52 15.14", "Ru 2.56 10.80 15.94", "Al 5.12 10.79 15.95", "Ru 0.87 0.21 16.08", "Al 3.45 0.21 16.09", "Al 3.49 4.41 16.21", "Ru 0.90 4.40 16.23", "Ru 5.96 8.56 16.90", "Al 3.36 8.60 16.92", "Al 3.43 12.82 17.21", "Ru 6.02 12.80 17.21", "Al 1.76 2.22 17.33", "Ru 4.33 2.22 17.34", "Al 1.80 6.37 17.62", "Ru 4.36 6.41 17.66", "Al 1.66 10.59 18.32", "Ru 4.26 10.60 18.32", "Al 0.00 0.00 18.49", "Ru 2.58 0.00 18.49", "Al 5.22 4.22 18.66", "Ru 2.63 4.21 18.66", "Ru 2.53 8.41 19.32", "Al 5.09 8.44 19.36", "Ru 2.56 12.60 19.65", "Al 5.13 12.60 19.66", "Al 3.45 2.00 19.77", "Ru 0.87 2.01 19.77", "Al 3.53 6.22 20.07", "Ru 0.93 6.25 20.08", "Ru 5.99 10.42 20.76", "Al 3.40 10.41 20.77", "Al 3.44 14.61 20.90", "Ru 6.02 14.61 20.91", "Al 1.76 4.03 21.03", "Ru 4.33 4.02 21.05", "Al 1.65 8.30 21.85", "Ru 4.25 8.23 21.89", "Al 1.67 12.42 22.09", "Al 5.12 1.79 22.15", "Ru 4.25 12.44 22.15", "Ru 2.53 1.81 22.21", "Al 5.29 6.00 22.37", "Ru 2.67 6.03 22.46", "Al 5.14 10.26 23.21", "Al 5.15 14.49 23.29", "Ru 2.52 10.27 23.31", "Al 3.44 3.80 23.35", "Ru 2.54 14.46 23.40", "Ru 0.83 3.80 23.41"]}, "notes_on_the_results": {"doubts": ["The grains are distorted even in their middles (an atom's neighbours lie up to 0.22 Å from their places), so the two boundaries interact. ", "Its other forms may differ from it only in their grains' thickness.", "In r²SCAN the cleaved cell is spin-polarised."]}, "run_times": ["search for the boundary's low forms, on the learned potential NEP89 (in LAMMPS) and the learned potential PET-MAD, 2 runs: 520 to 532 s each on 16 vCPUs (AMD EPYC).", "r²SCAN relaxation of the bulk, in our DFT code (2 atoms): 21 s on 16 vCPUs (AMD EPYC).", "r²SCAN relaxation of one form of the boundary, with single points of it and of the perfect crystal, in our DFT code, 4 runs (132 to 140 atoms): 223 to 253 s each on 32 vCPUs (AMD EPYC, Intel Xeon).", "r²SCAN single points of the bicrystal and the perfect crystal, in our DFT code, 2 runs (136 to 140 atoms): 759 to 1,984 s each on 32 vCPUs (AMD EPYC, Intel Xeon).", "search for the weakest cut, on the learned potential PET-MAD (140 atoms): 67 s on 16 vCPUs (AMD EPYC).", "r²SCAN relaxation and single point of the cleaved cell, in our DFT code, 2 runs (140 atoms): 4,539 to 5,708 s each on 32 vCPUs (AMD EPYC, Intel Xeon).", "PBEsol relaxation of the bulk, in our DFT code (2 atoms): 11 s on 16 vCPUs (AMD EPYC).", "PBEsol single points of the bicrystal and the perfect crystal, in our DFT code (140 atoms): 198 s on 32 vCPUs (AMD EPYC).", "PBEsol single point of the cleaved cell, in our DFT code (140 atoms): 301 s on 32 vCPUs (AMD EPYC).", "RPBE relaxation of the bulk, in our DFT code (2 atoms): 16 s on 16 vCPUs (AMD EPYC).", "RPBE single points of the bicrystal and the perfect crystal, in our DFT code (140 atoms): 499 s on 32 vCPUs (Intel Xeon).", "RPBE single point of the cleaved cell, in our DFT code (140 atoms): 689 s on 32 vCPUs (Intel Xeon)."]}